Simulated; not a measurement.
{"reaction": "VCl4 + SiH(CH3)3 → VHCl3 + SiCl(CH3)3", "what": "Exchange of ligands in the gas: Cl on V changes places with H on the Si of SiH(CH3)3.", "about": "One reaction of two uncharged molecules in the gas. The first is a precursor for atomic layer or chemical vapour deposition, a fragment of one or the product of its earlier exchanges, and the other a co-reactant, etchant, by-product or radical that it may meet. Such reactions run where doses overlap, and are only analogues of those on a surface. The reaction was listed by rule, so the same pair may react faster in another way, and its molecules may never have been made. Each is taken as a monomer, though some, such as BH3 and many of Al's, dimerise. Formulas show which atoms are joined, and no multiple bonds.", "method": {"program": "PySCF 2.15.1, in Gaussian basis sets with density fitting. Elements beyond Kr have scalar-relativistic core potentials, and lighter ones no relativity.", "search": "The learned potential OrbMol-v2 searched each molecule's shapes, conformers and spins. It sought the path from random guesses with the bonds half made, and by drawing the free molecules together, and followed each saddle down on both sides. Isomers of one complex are taken to interconvert freely.", "structures": "The lowest few forms of each molecule and the lowest path's saddles were relaxed in ωB97X-D3(BJ), in def2-TZVP with def2-SVP on C and H. So were that path's intermediates, and the reactants' complex and the deepest one where the potential binds them by over 34 kJ/mol, in one whole spin. That functional also gave the harmonic vibrations (by finite differences), the dipoles, the Mayer bond orders and the Hirshfeld charges, whose free atoms are spherical, spin-restricted Hartree–Fock ones.", "energies": "Single points on those structures in def2-TZVPD, with no counterpoise correction. ωB97M-V is the main method, and each molecule has the spin that is lowest in it. Open shells are unrestricted, and so is a singlet saddle, pair's complex or molecule with a partly filled d shell, where ωB97X-D3(BJ) finds that lower. Those states were tested for stability only in that functional, from which the others start. The d⁰ molecules of Cr, Ru and Os were tested too, unless a doubt says otherwise, but are taken as open shells only where all four functionals prefer that by 8 kJ/mol or more, since exact exchange favours it. Other singlet molecules are restricted and untested. r²SCAN has no exact exchange, and usually puts barriers too low. Spin–orbit coupling is left out, but for the levels of free O, OH and halogen atoms, which are from separate first-order PBE0 runs in our DFT code.", "CCSD(T)": "On restricted Hartree–Fock orbitals with a frozen core, in def2-TZVPP, plus MP2's change on going to def2-QZVPP. It isn't extrapolated to a complete basis. Transition metals' outer s and p shells, and the d shells of Ga to Br and In to I, are correlated in these valence bases with no counterpoise correction, which overbinds their saddles and complexes (by up to 26 kJ/mol, or 39%, in a few tests in MP2).", "thermal_terms": "Ideal gases at 1 bar, of rigid rotors with unscaled harmonic vibrations, each in one conformer. The entropy of modes under about 100 cm⁻¹ is damped by Grimme's formula. All the methods share these terms.", "rates": "Transition-state theory from the free reactants over each saddle, with Eckart's tunnelling. That is in series with their meeting, as hard spheres 5 Å across, and with the products' parting, by detailed balance with such a meeting (or for a single product, with its falling apart at kT/h). They're forward rates, in the limit of high pressure, with any complex in a steady state. An error of 10 kJ/mol changes one eightfold at 300 °C. The shared entropies' error can be tenfold too, and isn't in the spread."}, "known_errors": ["Against measurements on small molecules, ωB97M-V missed three of our five marks. Its reaction enthalpies are off by 7 kJ/mol on average (8%) in 27 cases with no transition metal, which passed, and by 20 (24%) in 14 with one, which missed. Its 16 rates of abstraction are off threefold on average, which passed. Its 12 other rates are off twentyfold, and their changes between like cases by 106%, which missed. The worst are its only two of transition metals: Ti(NMe2)4 with NH3 is ten million times too slow, for no known reason, and Fe(CO)4 with H2, which changes spin, 20,000 times too fast. Its 20 activation energies are off by 7 kJ/mol (42%), which missed. In that order CCSD(T), which lacks that Ti case, is off by 6%, 16%, elevenfold, eightfold and 21%. Four more cases have no calculated rate. Nearly all the rates are of silanes and germanes, and none is of Mo, W, Ru, Rh or Ir, nor of an exchange between centres, a silylation, an addition to an oxo or a transfer of O.", "In 47 random cases with a rate, most of them small, a separate search from other random starts gave one over ten times higher in 1 (2%), by 300,000 times, and over ten times lower in 2.", "DFT refines only the potential's lowest saddle for a stage, unless that fails. "], "molecules": {"VCl4": {"spin": "doublet", "reacting_bonds": ["V–Cl 2.12 Å, order 1.20"], "charges_e": ["V +0.34"], "dipole_D": 0.0, "symmetry_number": 12}, "SiH(CH3)3": {"spin": "singlet", "reacting_bonds": ["Si–H 1.49 Å, order 0.94"], "charges_e": ["Si +0.36"], "dipole_D": 0.64, "symmetry_number": 3}, "VHCl3": {"spin": "doublet", "reacting_bonds": ["V–H 1.58 Å, order 0.96"], "charges_e": ["V +0.35"], "dipole_D": 0.64, "symmetry_number": 1}, "SiCl(CH3)3": {"spin": "singlet", "reacting_bonds": ["Si–Cl 2.08 Å, order 1.09"], "charges_e": ["Si +0.39"], "dipole_D": 2.32, "symmetry_number": 3}}, "reaction_enthalpy_at_298_K_kJ_mol": {"ωB97M-V": 4.5, "PW6B95-D3(BJ)": 20.9, "PBE0-D3(BJ)": 20.2, "r²SCAN-D4": 33.1, "CCSD(T)": 18.9, "range": "28.6 kJ/mol, 147% of their mean size", "signs": "agree"}, "of_which_zero_point_kJ_mol": -4.2, "reaction_entropy_at_298_K_J_mol_K": 27.5, "ωB97M-V_reaction_free_energy_at_1_bar_kJ_mol": {"100 °C": -5.8, "200 °C": -8.7, "300 °C": -11.6, "400 °C": -14.6}, "paths": [{"whole_spin": "doublet", "tries": 128, "path": "The lowest found. A lower one may exist.", "stages": [{"saddle_between": "the reactants' complex and the products' complex, by descents in DFT", "imaginary_mode_cm-1": "198i", "enthalpy_over_the_free_reactants_at_298_K_kJ_mol": {"ωB97M-V": 72.2, "PW6B95-D3(BJ)": 68.5, "PBE0-D3(BJ)": 65.9, "r²SCAN-D4": 74.1, "range": "8.2 kJ/mol, 12% of their mean size", "signs": "agree"}, "of_which_zero_point_kJ_mol": 3.4, "entropy_at_298_K_J_mol_K": -162.9, "parting": ["V–Cl 2.33 Å, order 0.76", "Si–H 1.76 Å, order 0.30"], "forming": ["V–H 1.64 Å, order 0.62", "Si–Cl 2.46 Å, order 0.48"], "other_bonds_between_the_two": ["V–Si 2.97 Å, order 0.23"], "charge_on_the_first_reactants_atoms_e": -0.18, "spin_on_them": 1.03, "structure_Å": "V 0.00 0.00 0.00; Cl 1.20 -0.53 1.69; Cl 0.07 -1.47 -1.57; Cl -2.01 -0.91 0.76; Cl 0.95 1.75 -0.85; C -2.07 0.35 3.50; H -1.15 -0.22 3.71; H -2.91 -0.35 3.49; H -2.20 1.08 4.32; Si -1.91 1.27 1.89; H -1.02 1.23 0.38; C -0.74 2.69 2.25; H -1.14 3.26 3.11; H 0.26 2.32 2.54; H -0.62 3.37 1.40; C -3.49 1.90 1.16; H -3.34 2.31 0.16; H -3.87 2.71 1.81; H -4.26 1.11 1.10"}]}], "rates": {"°C": [100, 200, 300, 400], "log10_rate_constant_cm3_per_molecule_and_s": {"ωB97M-V": [-25.1, -22.9, -21.4, -20.3], "PW6B95-D3(BJ)": [-24.6, -22.4, -21.0, -20.0], "PBE0-D3(BJ)": [-24.2, -22.2, -20.8, -19.8], "r²SCAN-D4": [-25.4, -23.1, -21.5, -20.4], "range": [1.2, 0.9, 0.7, 0.6]}, "ωB97M-V_log10_chance_per_collision": [-15.6, -13.4, -11.9, -10.9], "ωB97M-V_limited_at_300_°C_by": "a saddle", "ωB97M-V_tunnelling_factor_at_the_highest_saddle": [1.0, 1.0, 1.0, 1.0]}, "run_times": ["search over shapes, conformers and spins, with the learned potential OrbMol-v2, 4 runs (5 to 14 atoms): 15 to 29 s each on 4 vCPUs (AMD EPYC, Intel Xeon).", "ωB97X-D3(BJ) relaxations and vibrations, and single points in four functionals, in PySCF, 2 runs (5 atoms): 1,174 to 1,473 s each on 16 vCPUs (AMD EPYC).", "ωB97X-D3(BJ) relaxations and vibrations, and single points in four functionals, in PySCF (14 atoms): 213 s on 4 vCPUs (AMD EPYC).", "ωB97X-D3(BJ) relaxations and vibrations, and single points in four functionals, in PySCF (14 atoms): 279 s on 8 vCPUs (Intel Xeon).", "search for a reaction's path, with the learned potential OrbMol-v2, 2 runs (19 atoms): 499 to 693 s each on 16 vCPUs (AMD EPYC).", "ωB97X-D3(BJ) saddle search and vibrations, and single points in four functionals, in PySCF (19 atoms): 7,554 s on 16 vCPUs (Intel Xeon).", "CCSD(T) in a triple-zeta basis, and MP2 in that and a quadruple-zeta one, in PySCF, 2 runs (5 to 14 atoms): 504 to 1,259 s each on 16 vCPUs (AMD EPYC, Intel Xeon).", "CCSD(T) in a triple-zeta basis, and MP2 in that and a quadruple-zeta one, in PySCF, 2 runs (5 to 14 atoms): 525 to 1,001 s each on 8 vCPUs (Intel Xeon)."]}